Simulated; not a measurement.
{"formula": "Ca2InVO6", "space_group": "P2_1/c", "property": "Bader charges", "method": {"name": "r²SCAN, with Bader's analysis of the density", "program": "our DFT code", "known_error": "In our tests on over 100 crystals, our DFT code's and VASP's mean charges of an element differed by 0.01 e in the median, and by about 0.3 e at most, in perchlorates, where our DFT code's match a calculation with all the electrons."}, "notes": ["A Bader charge is not an oxidation state: in a salt it's usually smaller, and in an alloy it also counts how the atoms share the space.", "Our own script averages the atoms' charges, and gives any maximum of the density on a bond between two like atoms of a non-metal or metalloid to those atoms.", "The remaining notes are on the crystal's structure and ground state.", "In our tests on thirteen oxides of pentavalent V, the gap in r²SCAN was from 13% narrower than the measured one to 30% wider, and more often wider."], "values": {"mean_charges_e": {"Ca": 1.6, "In": 1.96, "V": 2.4, "O": -1.26}, "mean_basin_volumes_Å3": {"Ca": 11.4, "In": 11.1, "V": 6.1, "O": 12.8}}, "structure": {"cell": {"a": 5.404, "b": 5.593, "c": 9.45, "beta": 125.08}, "sites": [["Ca", "4e", 0.2346, 0.0553, 0.7485], ["In", "2a", 0, 0, 0], ["V", "2d", 0.5, 0, 0.5], ["O", "4e", 0.172, 0.1861, 0.4534], ["O", "4e", 0.2641, 0.7207, 0.446], ["O", "4e", 0.3634, 0.0323, 0.2677]], "relaxed_in": "r²SCAN", "starting_structure": "a guess, made by putting other elements into a known structure and scaling its cell"}, "ground_state": {"method": "r²SCAN", "program": "our DFT code", "energy_above_hull_meV_per_atom": 89, "magnetic_order": "none"}, "run_times": {"this_property": ["Our DFT code, r²SCAN single point with Bader charges (20 atoms, 168 k-points): 16 s on 16 vCPUs (AMD EPYC)."]}}